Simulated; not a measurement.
{"material": "Fm-3m ScAs(100) on Pnma Sb₂S₃(100)", "family": "metals on semiconductors and insulators", "design": {"substrate": "Sb2S3", "film": "ScAs", "fit": 1}, "method": "One abrupt interface between two stoichiometric slabs in vacuum, at 0 K, with the film strained to the substrate. Indices are on the axes of each space group's standard setting. Each crystal was relaxed beforehand in r²SCAN+rVV10 in VASP. The learned potential PET-MAD ranked its faces and endings, and with D3 chose the arrangement, and but for magnetic metals and some other magnets set the film's thinning and inner displacements and each slab's far face, which DFT holds as they are. r²SCAN+rVV10 in our DFT code (PAW, 480 eV, dipole correction) relaxed up to 6 Å on each side of the interface, and the same atoms of each slab alone, for up to three pairs of endings. The values are those of the pair with the highest work of separation less the cost of its two cuts, which is the potential's less what the bare slabs gain in DFT. Band edges are those of the unstrained bulk crystals in HSE06, plus any spin–orbit shift from r²SCAN in VASP, lined up by the atoms' potentials in each slab's middle, and followed to the interface along any field there.", "check_against_measurements": {"summary": "The barriers were compared with published measurements on 249 pairs, whatever face was measured and with a pair's two barriers related by its measured gap, and were 0.45 eV off for electrons and 0.53 for holes (root mean square), with the largest misses on wide gaps. Their differences between two substrates under one metal beat predicting none, though for electrons only narrowly without the gaps of over 5 eV, but those between two metals on one substrate didn't: they were 0.44 eV off against 0.38, though 70% of those measured at 0.2 eV or more had the right sign. The works were compared with those of 62 pairs, mostly from liquid drops on ceramics or glass and then raised by 28% (the median by which the solid metals' calculated surface energies exceed their liquids' measured surface tensions), and were 0.76 J/m² too high on average, most of all on nitrides, SiC and diamond, and their differences were worse than predicting none (1.04 against 0.54 J/m²). The dipole is unchecked. Where two metals' barriers were calculated to differ by 0.65 eV or more, the measured difference was typically a third of that, so a ranking of metals is the calculation's, and may not hold in real contacts. The 25 electron barriers that were calculated at 0.6 eV or less, with 1.5 eV or more for holes, were 0.5 eV too low on average. About a fifth of the library was added after this comparison: most of its magnets, ordered alloys and semimetals, every crystal of over 24 atoms, and those with Pr, Nd or a noble gas. Eleven electron barriers with those metals, seven of them Cr's, were then 0.77 eV off, or 0.43 without Cr on BN, which was 2.2 eV too low. Three more were stopped unfinished.", "properties": {"electron barrier": {"bar": "missed, with an error in a change of substrate of 0.63 eV, against a bar of 0.40 and 1.31 for predicting no change", "least_change_taken_as_resolved": "0.65 eV"}, "hole barrier": {"bar": "missed, with an error in a change of substrate of 0.80 eV, against a bar of 0.40 and 1.71 for predicting no change", "least_change_taken_as_resolved": "0.8 eV"}}, "failed": {"a barrier's change between two metals on one substrate": "an error of 0.44 eV, against a bar of 0.40 and 0.38 for predicting no change", "work of separation": "an error in a change of 1.04 J/m², against a bar of 0.45 and 0.54 for predicting no change"}}, "known_limit": "Against measurements of liquid metals on crystals with a gap, this method's works of separation did worse than predicting no change. They are those of ideal, clean faces, and can be many times the measured ones, above all on diamond, SiC and nitrides.", "warnings": ["Nothing tests how far the two crystals would react in time, or whether this interface could be grown. Other faces, endings or oxygen contents can give very different values."], "caution": "Some of these results are doubtful; see the notes after them.", "substrate": {"formula": "Sb2S3", "space_group": "Pnma", "lattice_lengths_A": [11.443, 3.839, 11.22], "face": "(100)", "cells_in_the_ending": 1, "outer_planes_before_relaxing": "S, SbS at 0.8 Å, SbS at 1.9 Å, SbS at 2.8 Å", "on_the_relaxed_bare_face": "each element's outermost atom lies at a depth of 0.0 Å for S and 0.7 Å for Sb", "hse06_gap_eV": 1.78, "r2scan_rvv10_gap_without_spin_orbit_coupling_eV": 1.47, "spin_orbit_coupling_included": true, "bare_ionisation_energy_eV": 5.78, "bare_electron_affinity_eV": 4.0}, "film": {"formula": "ScAs", "space_group": "Fm-3m", "lattice_lengths_A": [5.47, 5.47, 5.47], "face": "(100)", "cells_in_the_ending": 1, "outer_planes_before_relaxing": "ScAs, ScAs at 2.7 Å", "on_the_relaxed_bare_face": "each element's outermost atom lies at a depth of 0.0 Å for As and 0.2 Å for Sc", "note": "The lattice lengths are the unstrained crystal's, and the bare levels the strained film's.", "bare_work_function_eV": 4.34}, "fit": "3 cells of ScAs(100) on 1 of Sb₂S₃(100), with [011] along [010], in 43.1 Å² and 70 atoms; the film is strained by −0.8% and −3.3% in the plane and +1.0% along its normal", "values": {"electron_barrier_eV": 0.42, "hole_barrier_eV": 1.37, "work_of_separation_J_per_m2": 0.49, "shortest_distance_across_A": 2.64, "interface_dipole_eV": -0.07}, "standard_errors": {}, "definitions": {"electron_barrier_eV": "The substrate's conduction edge less the Fermi level.", "hole_barrier_eV": "The Fermi level less the substrate's valence edge.", "work_of_separation_J_per_m2": "The energy to part the interface into two relaxed slabs, with the film still strained.", "shortest_distance_across_A": "The shortest distance between an atom of the substrate and one of the film.", "interface_dipole_eV": "How far joining raises the film's levels against the substrate's, from where a common vacuum level puts them."}, "search": ["the learned potential PET-MAD, with D3's dispersion, relaxed 32 placings, and has a work of separation of 0.59 J/m² for this one", "Sb₂S₃ ends, before relaxing and in one cell of its face, in S, SbS at 0.8 Å, SbS at 1.9 Å, SbS at 2.8 Å", "ScAs ends, before relaxing and in one cell of its face, in ScAs, ScAs at 2.7 Å"], "other_endings": [], "bonding": "shortest distance across 2.64 Å (Sc–S, the film's atom first); contacts within 1.17 times their covalent radii and 0.7 Å of both atoms' shortest: Sc–S 2.3 per nm² at 2.64 Å", "structure": {"cell_A": [[3.839, 0.0, 0.0], [0.0, 11.22, 0.0], [0.0, 0.0, 50.4]], "symbols": "S Sb S S Sb Sb S S Sb S S Sb S S Sb Sb S S Sb S S Sb S S Sb Sb S S Sb S S Sb S S Sb Sb S S Sb S Sc As Sc As Sc As Sc As Sc As Sc As Sc As Sc As Sc As Sc As Sc As Sc As Sc As Sc As Sc As", "substrate_atoms": 40, "positions_from_the_learned_potential_A": [[0.95, 2.08, 7.44], [2.87, 0.43, 8.12], [2.87, 4.95, 8.18], [0.96, 9.77, 9.25], [0.95, 3.83, 9.36], [2.87, 7.6, 10.11], [2.87, 1.31, 10.4], [0.95, 6.25, 11.15], [0.95, 10.8, 11.49], [2.87, 9.02, 12.16], [0.96, 3.47, 13.17], [2.88, 5.22, 13.82], [2.88, 0.68, 14.09], [0.96, 6.98, 14.94], [0.96, 1.95, 15.18], [2.88, 9.27, 15.84], [2.88, 4.24, 16.08], [0.96, 10.54, 16.93], [0.96, 6.0, 17.2], [2.88, 7.75, 17.86], [0.96, 2.14, 18.89], [2.88, 0.39, 19.54], [2.88, 4.93, 19.81], [0.96, 9.85, 20.66], [0.96, 3.66, 20.9], [2.88, 7.56, 21.56], [2.88, 1.37, 21.81], [0.96, 6.29, 22.65], [0.96, 10.83, 22.93], [2.88, 9.08, 23.58], [0.95, 3.43, 24.6], [2.86, 5.3, 25.27], [2.87, 0.71, 25.6], [0.95, 6.91, 26.34], [0.95, 2.18, 26.71], [2.87, 9.79, 27.06], [2.87, 4.1, 27.49], [0.95, 10.64, 28.45], [0.94, 6.03, 28.69], [2.86, 7.66, 29.25], [2.85, 7.48, 42.77], [0.93, 5.61, 42.96], [0.93, 5.61, 40.13], [2.85, 7.48, 40.11], [2.85, 7.47, 37.37], [0.93, 5.6, 37.37], [0.93, 5.62, 34.62], [2.85, 7.47, 34.62], [2.85, 7.5, 31.84], [0.93, 5.57, 31.8], [2.85, 3.74, 42.77], [0.93, 1.87, 42.96], [0.93, 1.87, 40.13], [2.85, 3.73, 40.11], [2.85, 3.73, 37.37], [0.93, 1.86, 37.37], [0.93, 1.86, 34.59], [2.85, 3.73, 34.63], [2.85, 3.71, 31.97], [0.93, 1.87, 31.74], [2.85, 11.22, 42.77], [0.93, 9.35, 42.96], [0.93, 9.35, 40.13], [2.85, 11.22, 40.11], [2.85, 11.21, 37.37], [0.93, 9.34, 37.37], [0.93, 9.34, 34.62], [2.85, 0.0, 34.62], [2.85, 11.22, 31.93], [0.93, 9.37, 31.9]], "relaxed_positions_A": [[0.95, 2.08, 7.44], [2.87, 0.43, 8.12], [2.87, 4.95, 8.18], [0.96, 9.77, 9.25], [0.95, 3.83, 9.36], [2.87, 7.6, 10.11], [2.87, 1.31, 10.4], [0.95, 6.25, 11.15], [0.95, 10.8, 11.49], [2.87, 9.02, 12.16], [0.96, 3.47, 13.17], [2.88, 5.22, 13.82], [2.88, 0.68, 14.09], [0.96, 6.98, 14.94], [0.96, 1.95, 15.18], [2.88, 9.27, 15.84], [2.88, 4.24, 16.08], [0.96, 10.54, 16.93], [0.96, 6.0, 17.2], [2.88, 7.75, 17.86], [0.96, 2.14, 18.89], [2.88, 0.39, 19.54], [2.88, 4.93, 19.81], [0.96, 9.85, 20.66], [0.96, 3.66, 20.9], [2.88, 7.56, 21.56], [2.88, 1.37, 21.81], [0.96, 6.29, 22.65], [0.96, 10.83, 22.93], [2.88, 9.08, 23.58], [0.95, 3.43, 24.58], [2.86, 5.3, 25.28], [2.87, 0.66, 25.58], [0.95, 6.91, 26.33], [0.95, 2.15, 26.68], [2.87, 9.73, 27.07], [2.87, 4.09, 27.48], [0.95, 10.58, 28.45], [0.95, 6.05, 28.74], [2.86, 7.68, 29.27], [2.85, 7.5, 42.81], [0.94, 5.63, 43.01], [0.94, 5.63, 40.17], [2.85, 7.5, 40.15], [2.85, 7.5, 37.41], [0.94, 5.63, 37.41], [0.94, 5.64, 34.65], [2.85, 7.49, 34.67], [2.86, 7.53, 31.91], [0.94, 5.6, 31.8], [2.85, 3.76, 42.81], [0.94, 1.89, 43.01], [0.94, 1.89, 40.17], [2.85, 3.76, 40.15], [2.85, 3.76, 37.41], [0.94, 1.89, 37.41], [0.94, 1.88, 34.65], [2.85, 3.76, 34.67], [2.86, 3.72, 32.02], [0.94, 1.88, 31.78], [2.85, 11.24, 42.81], [0.94, 9.37, 43.01], [0.94, 9.37, 40.17], [2.85, 11.24, 40.15], [2.85, 11.24, 37.41], [0.94, 9.37, 37.41], [0.94, 9.36, 34.64], [2.85, 0.02, 34.68], [2.86, 11.24, 32.02], [0.94, 9.4, 31.89]], "largest_force_eV_per_A": 0.048}, "notes_on_the_results": {"warnings": ["ScAs has few states at its Fermi level, which its faces, strain or doping can therefore move, and it's calculated without spin–orbit coupling."]}, "run_times": ["structure search with the learned potential PET-MAD and D3 (70 atoms): 129 s on 16 vCPUs (AMD EPYC).", "r²SCAN+rVV10 potentials and edges of a bulk crystal in our DFT code (20 atoms): 6 s on 16 vCPUs (AMD EPYC).", "HSE06 band edges of a bulk crystal in our DFT code (20 atoms): 18 s on 16 vCPUs (AMD EPYC).", "r²SCAN+rVV10 relaxation of a slab in our DFT code, 3 runs (30 to 70 atoms): 35 to 207 s each on 16 vCPUs (AMD EPYC).", "r²SCAN+rVV10 single point of a slab in our DFT code (70 atoms): 295 s on 60 vCPUs (Intel Xeon).", "r²SCAN+rVV10 single point of a slab in our DFT code, 2 runs (30 to 40 atoms): 93 to 147 s each on 16 vCPUs (AMD EPYC)."]}